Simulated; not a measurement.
{"material": "P3₁21 BaZnO₂(01-12) on Fm-3m RbI(100)", "family": "junctions of semiconductors and insulators", "design": {"substrate": "RbI", "film": "BaZnO2", "fit": 1}, "method": "One abrupt interface between two stoichiometric slabs in vacuum, at 0 K, with the film strained to the substrate. Indices are on the axes of each space group's standard setting. Each crystal was relaxed beforehand in r²SCAN+rVV10 in VASP. The learned potential PET-MAD ranked its faces and endings, and with D3 chose the arrangement, and but for magnetic metals and some other magnets set the film's thinning and inner displacements and each slab's far face, which DFT holds as they are. r²SCAN+rVV10 in our DFT code (PAW, 480 eV, dipole correction) relaxed up to 6 Å on each side of the interface, and the same atoms of each slab alone, for up to three pairs of endings. The values are those of the pair with the highest work of separation less the cost of its two cuts, which is the potential's less what the bare slabs gain in DFT. Band edges are those of the unstrained bulk crystals in HSE06, plus any spin–orbit shift from r²SCAN in VASP, lined up by the atoms' potentials in each slab's middle, and followed to the interface along any field there.", "check_against_measurements": {"summary": "The valence offsets were compared with published measurements on 103 pairs, whatever face was measured, and the conduction offsets on 40, many of them derived from measured gaps. They were 0.91 and 0.93 eV off (root mean square). Half of the valence offsets were within 0.38 eV, but 19 missed by over 1 eV, and the worst by 3.9 eV. Sorted afterwards, those with a face that is said to be made neutral by a partly filled plane, or with a warning of a field, did no better than predicting no change, and those with a gap of over 6 eV were about 1.2 eV off. The work and the dipole are unchecked. About a fifth of the library was added after this comparison: most of its magnets, ordered alloys and semimetals, every crystal of over 24 atoms, and those with Pr, Nd or a noble gas.", "properties": {"valence offset": {"bar": "missed, with a mean error in a change of 0.92 eV, against a bar of 0.35 and 1.76 for predicting no change", "least_change_taken_as_resolved": "0.95 eV"}, "conduction offset": {"bar": "missed, with a mean error in a change of 0.70 eV, against a bar of 0.35 and 1.42 for predicting no change", "least_change_taken_as_resolved": "0.95 eV"}}}, "known_limit": "Our DFT code often warns that a k-mesh, which is shifted off Γ, lacks the crystal's symmetry. For 107 bulk crystals with that warning, the HSE06 gaps were within 0.1 eV of VASP's. Its effect on the slabs is untested.", "warnings": ["Nothing tests how far the two crystals would react in time, or whether this interface could be grown. Other faces, endings or oxygen contents can give very different values."], "caution": "Some of these results are doubtful; see the notes after them.", "substrate": {"formula": "RbI", "space_group": "Fm-3m", "lattice_lengths_A": [7.315, 7.315, 7.315], "face": "(100)", "cells_in_the_ending": 1, "outer_planes_before_relaxing": "RbI, RbI at 3.7 Å", "on_the_relaxed_bare_face": "each element's outermost atom lies at a depth of 0.0 Å for I and 0.1 Å for Rb", "hse06_gap_eV": 4.61, "r2scan_rvv10_gap_without_spin_orbit_coupling_eV": 4.42, "spin_orbit_coupling_included": true, "bare_ionisation_energy_eV": 5.89, "bare_electron_affinity_eV": 1.29}, "film": {"formula": "BaZnO2", "space_group": "P3_121", "lattice_lengths_A": [5.863, 5.863, 6.701], "face": "(01-12)", "cells_in_the_ending": 1, "outer_planes_before_relaxing": "O, O at 0.3 Å, Ba₃Zn₂O at 1.2 Å, ZnO at 1.5 Å (the cut goes through a plane of O₂, and leaves it partly filled, with O)", "on_the_relaxed_bare_face": "each element's outermost atom lies at a depth of 0.0 Å for O, 0.4 Å for Ba and 0.9 Å for Zn", "note": "The lattice lengths are the unstrained crystal's, and the bare levels the strained film's.", "hse06_gap_eV": 3.98, "r2scan_rvv10_gap_without_spin_orbit_coupling_eV": 2.82, "spin_orbit_coupling_included": true, "bare_ionisation_energy_eV": 5.64, "bare_electron_affinity_eV": 1.66}, "fit": "2 cells of BaZnO₂(01-12) on 5 of RbI(100), with [01-1-1] along [01-3], in 133.8 Å² and 218 atoms; the film is strained by −1.4% and −4.9% in the plane and +3.1% along its normal", "values": {"valence_offset_eV": 0.15, "conduction_offset_eV": -0.47, "work_of_separation_J_per_m2": 0.45, "shortest_distance_across_A": 2.67, "interface_dipole_eV": -0.1, "alignment": "straddling (type I), with the lower conduction edge in BaZnO₂ and the higher valence edge in BaZnO₂"}, "standard_errors": {}, "definitions": {"valence_offset_eV": "The film's valence edge less the substrate's.", "conduction_offset_eV": "The film's conduction edge less the substrate's.", "work_of_separation_J_per_m2": "The energy to part the interface into two relaxed slabs, with the film still strained.", "shortest_distance_across_A": "The shortest distance between an atom of the substrate and one of the film.", "interface_dipole_eV": "How far joining raises the film's levels against the substrate's, from where a common vacuum level puts them."}, "search": ["the learned potential PET-MAD, with D3's dispersion, relaxed 32 placings, and has a work of separation of 0.47 J/m² for this one", "RbI ends, before relaxing and in one cell of its face, in RbI, RbI at 3.7 Å", "BaZnO₂ ends, before relaxing and in one cell of its face, in O, O at 0.3 Å, Ba₃Zn₂O at 1.2 Å, ZnO at 1.5 Å (the cut goes through a plane of O₂, and leaves it partly filled, with O)", "BaZnO₂ is chiral, and the search may have laid it in either hand"], "other_endings": [], "bonding": "shortest distance across 2.67 Å (O–Rb, the film's atom first); contacts within 1.17 times their covalent radii and 0.7 Å of both atoms' shortest: O–Rb 3.7 per nm² at 2.67–2.99 Å, Zn–I 0.7 per nm² at 2.99 Å, Ba–I 3.7 per nm² at 3.53–3.91 Å", "structure": {"cell_A": [[5.173, 10.345, 0.0], [-10.345, 5.173, 0.0], [0.0, 0.0, 50.4]], "symbols": "Rb I Rb I Rb I Rb I Rb I Rb I Rb I Rb I Rb I Rb I Rb I Rb I Rb I Rb I Rb I Rb I Rb I Rb I Rb I Rb I Rb I Rb I Rb I Rb I Rb I O O Zn O Ba Ba Zn Ba O Zn O O O O Zn O Ba Ba Zn Ba O Zn O O O O Zn O Ba Ba Zn Ba O Zn O O O O Zn O Ba Ba Zn Ba O Zn O O O O Zn O Ba Ba Zn Ba O Zn O O O O Zn O Ba Ba Zn Ba O Zn O O O O Zn O Ba Ba Zn Ba O Zn O O O O Zn O Ba Ba Zn Ba O Zn O O O O Zn O Ba Ba Zn Ba O Zn O O O O Zn O Ba Ba Zn Ba O Zn O O O O Zn O Ba Ba Zn Ba O Zn O O O O Zn O Ba Ba Zn Ba O Zn O O O O Zn O Ba Ba Zn Ba O Zn O O O O Zn O Ba Ba Zn Ba O Zn O O", "substrate_atoms": 50, "positions_from_the_learned_potential_A": [[-5.17, 5.18, 7.05], [-2.59, 7.76, 7.02], [-2.58, 7.77, 10.68], [-0.0, 5.17, 10.69], [-5.17, 5.17, 14.35], [-2.59, 7.76, 14.35], [-2.6, 7.75, 18.01], [-5.23, 5.18, 17.99], [-5.5, 5.31, 21.62], [-2.5, 7.76, 21.75], [-5.17, 10.35, 7.05], [-2.59, 12.94, 7.02], [-2.58, 12.94, 10.68], [-0.0, 10.35, 10.69], [-5.17, 10.35, 14.35], [-2.59, 12.93, 14.35], [-2.61, 12.91, 18.13], [-5.13, 10.34, 18.03], [-5.14, 10.11, 21.81], [-2.11, 12.26, 22.34], [0.0, 0.0, 7.05], [-7.76, 7.76, 7.02], [-7.75, 7.77, 10.68], [-5.18, 5.17, 10.69], [0.0, 0.0, 14.35], [-7.76, 7.76, 14.35], [-7.76, 7.82, 17.86], [0.0, 0.07, 18.0], [-0.26, 0.83, 21.58], [-7.8, 7.88, 21.36], [0.0, 5.18, 7.05], [2.59, 7.76, 7.02], [2.6, 7.77, 10.68], [-5.18, 10.35, 10.69], [0.0, 5.17, 14.35], [2.59, 7.76, 14.35], [2.65, 7.74, 17.94], [-0.02, 5.22, 18.06], [-0.07, 5.13, 21.78], [3.43, 7.98, 21.49], [0.0, 10.35, 7.05], [-2.59, 2.59, 7.02], [-2.58, 2.6, 10.68], [5.17, 10.35, 10.69], [0.0, 10.35, 14.35], [-2.59, 2.59, 14.35], [-2.62, 2.64, 18.02], [0.02, 10.33, 18.1], [0.54, 9.89, 21.71], [-3.02, 2.91, 21.83], [-2.42, 4.87, 43.38], [2.16, 6.74, 43.1], [0.84, 7.57, 42.23], [-2.54, 2.15, 42.35], [-9.68, 6.35, 42.69], [-8.01, 9.57, 42.31], [2.62, 10.75, 41.99], [-6.2, 13.02, 42.22], [1.36, 9.45, 42.02], [-1.5, 3.86, 42.14], [0.11, 3.38, 41.24], [-0.58, 7.62, 41.03], [4.18, 10.3, 40.86], [-2.55, 4.4, 40.35], [1.27, 2.9, 39.66], [3.6, 7.65, 39.68], [1.41, 9.06, 39.37], [-1.99, 2.14, 39.43], [-6.81, 10.97, 39.46], [-0.42, 5.52, 39.38], [2.04, 4.71, 39.26], [4.54, 9.34, 39.24], [0.97, 11.46, 38.35], [0.2, 2.7, 38.08], [-0.35, 8.04, 37.89], [3.42, 9.87, 37.61], [2.09, 10.95, 36.77], [-0.86, 5.35, 36.75], [-8.17, 9.38, 36.63], [-6.4, 12.72, 36.56], [-0.85, 3.49, 36.55], [-9.96, 5.82, 36.48], [-2.35, 2.39, 36.36], [0.12, 7.01, 36.33], [1.77, 6.57, 35.5], [0.97, 10.71, 35.22], [0.44, 3.14, 35.01], [-0.97, 7.56, 34.72], [2.87, 6.05, 33.89], [-0.08, 0.45, 33.87], [-2.22, 1.89, 33.74], [-0.44, 5.24, 33.67], [-5.24, 14.11, 33.67], [1.17, 8.68, 33.6], [3.61, 7.84, 33.47], [0.9, 2.11, 33.45], [-2.62, 4.26, 32.61], [1.75, 5.82, 32.34], [1.22, 11.17, 32.12], [-0.19, 2.67, 31.84], [-1.52, 3.74, 31.0], [0.71, 8.49, 30.98], [-6.6, 12.52, 30.86], [-10.0, 5.52, 30.79], [0.72, 6.63, 30.78], [-8.39, 8.96, 30.71], [-0.78, 5.53, 30.59], [1.69, 10.14, 30.57], [3.34, 9.71, 29.73], [-2.64, 3.51, 29.45], [2.02, 6.24, 29.34], [0.62, 10.76, 28.98], [4.39, 9.14, 28.12], [1.33, 3.63, 28.1], [-0.68, 5.15, 27.85], [1.14, 8.3, 28.01], [-8.87, 6.96, 27.9], [-2.38, 1.47, 27.87], [0.07, 0.54, 27.73], [2.53, 5.22, 27.79], [-1.02, 7.66, 26.7], [3.26, 9.04, 26.54], [-2.5, 3.81, 26.27], [1.61, 6.18, 26.37], [0.23, 6.9, 25.18], [2.28, 11.59, 25.24], [-10.14, 5.15, 25.25], [1.65, 3.71, 24.99], [1.95, 9.81, 25.21], [-6.81, 12.1, 24.84], [0.76, 8.63, 24.47], [-1.63, 2.8, 24.9], [-0.14, 2.08, 24.13], [-0.53, 5.37, 24.43], [-7.59, 7.45, 43.38], [-3.01, 9.32, 43.1], [-4.33, 10.15, 42.23], [-7.71, 4.74, 42.35], [-4.51, 3.77, 42.69], [-2.83, 6.98, 42.31], [-2.56, 13.34, 41.99], [-1.03, 10.44, 42.22], [-3.81, 12.04, 42.02], [-6.68, 6.44, 42.14], [-5.07, 5.96, 41.24], [-5.75, 10.21, 41.03], [-0.99, 12.88, 40.86], [-7.72, 6.98, 40.35], [-3.9, 5.48, 39.66], [-1.58, 10.24, 39.68], [-3.76, 11.64, 39.37], [-7.17, 4.73, 39.43], [-1.64, 8.38, 39.46], [-5.6, 8.1, 39.38], [-3.13, 7.29, 39.26], [-0.63, 11.93, 39.24], [-4.2, 14.05, 38.35], [-4.98, 5.29, 38.08], [-5.52, 10.62, 37.89], [-1.76, 12.46, 37.61], [-3.09, 13.54, 36.77], [-6.03, 7.93, 36.75], [-3.0, 6.79, 36.63], [-1.23, 10.14, 36.56], [-6.02, 6.07, 36.55], [-4.79, 3.23, 36.48], [-7.52, 4.98, 36.36], [-5.05, 9.59, 36.33], [-3.4, 9.16, 35.5], [-4.2, 13.3, 35.22], [-4.74, 5.73, 35.01], [-6.14, 10.15, 34.72], [-2.3, 8.64, 33.89], [-5.25, 3.04, 33.87], [-7.39, 4.48, 33.74], [-5.62, 7.83, 33.67], [-0.06, 11.52, 33.67], [-4.01, 11.27, 33.6], [-1.57, 10.43, 33.47], [-4.27, 4.7, 33.45], [-7.79, 6.85, 32.61], [-3.42, 8.4, 32.34], [-3.95, 13.76, 32.12], [-5.36, 5.25, 31.84], [-6.69, 6.33, 31.0], [-4.46, 11.07, 30.98], [-1.43, 9.93, 30.86], [-4.83, 2.93, 30.79], [-4.45, 9.21, 30.78], [-3.22, 6.37, 30.71], [-5.95, 8.12, 30.59], [-3.48, 12.73, 30.57], [-1.83, 12.29, 29.73], [-7.81, 6.09, 29.45], [-3.15, 8.82, 29.27], [-4.61, 13.29, 28.99], [-0.68, 11.81, 28.08], [-3.44, 6.16, 28.02], [-5.75, 7.5, 27.96], [-3.99, 10.98, 27.94], [-3.65, 4.3, 27.89], [-7.64, 4.07, 27.95], [-5.21, 3.3, 27.74], [-2.66, 7.92, 27.65], [-6.1, 9.87, 27.24], [-1.64, 11.55, 26.42], [-7.72, 6.66, 26.29], [-3.77, 8.46, 26.06], [-5.22, 9.52, 25.4], [-7.83, 3.98, 25.31], [-4.96, 2.82, 25.08], [-2.94, 6.09, 24.98], [-2.98, 12.53, 25.16], [-1.74, 9.53, 24.92], [-4.4, 11.41, 25.29], [-6.73, 5.62, 25.13], [-5.17, 5.24, 24.33], [-6.54, 9.72, 24.12]], "relaxed_positions_A": [[-5.17, 5.18, 7.05], [-2.59, 7.76, 7.02], [-2.58, 7.77, 10.68], [-0.0, 5.17, 10.69], [-5.17, 5.17, 14.35], [-2.59, 7.76, 14.35], [-2.6, 7.76, 18.03], [-5.23, 5.18, 17.96], [-5.51, 5.32, 21.61], [-2.51, 7.75, 21.73], [-5.17, 10.35, 7.05], [-2.59, 12.94, 7.02], [-2.58, 12.94, 10.68], [-0.0, 10.35, 10.69], [-5.17, 10.35, 14.35], [-2.59, 12.93, 14.35], [-2.59, 12.91, 18.17], [-5.12, 10.35, 18.01], [-5.13, 10.13, 21.83], [-2.1, 12.28, 22.31], [0.0, 0.0, 7.05], [-7.76, 7.76, 7.02], [-7.75, 7.77, 10.68], [-5.18, 5.17, 10.69], [0.0, 0.0, 14.35], [-7.76, 7.76, 14.35], [-7.76, 7.83, 17.87], [0.0, 0.06, 17.98], [-0.25, 0.88, 21.58], [-7.79, 7.9, 21.34], [0.0, 5.18, 7.05], [2.59, 7.76, 7.02], [2.6, 7.77, 10.68], [-5.18, 10.35, 10.69], [0.0, 5.17, 14.35], [2.59, 7.76, 14.35], [2.65, 7.74, 17.98], [-0.02, 5.21, 18.04], [-0.09, 5.1, 21.83], [3.46, 8.02, 21.53], [0.0, 10.35, 7.05], [-2.59, 2.59, 7.02], [-2.58, 2.6, 10.68], [5.17, 10.35, 10.69], [0.0, 10.35, 14.35], [-2.59, 2.59, 14.35], [-2.64, 2.65, 18.04], [0.03, 10.32, 18.08], [0.52, 9.87, 21.74], [-3.04, 2.9, 21.77], [-2.43, 4.87, 43.37], [2.15, 6.74, 43.09], [0.83, 7.57, 42.22], [-2.54, 2.15, 42.34], [-9.69, 6.35, 42.68], [-8.01, 9.57, 42.31], [2.61, 10.75, 41.98], [-6.21, 13.02, 42.21], [1.35, 9.45, 42.01], [-1.51, 3.86, 42.13], [0.1, 3.38, 41.24], [-0.58, 7.62, 41.03], [4.18, 10.3, 40.86], [-2.56, 4.39, 40.35], [1.26, 2.9, 39.66], [3.59, 7.65, 39.67], [1.41, 9.05, 39.37], [-2.0, 2.14, 39.43], [-6.82, 10.97, 39.46], [-0.43, 5.52, 39.37], [2.04, 4.71, 39.25], [4.53, 9.34, 39.24], [0.97, 11.46, 38.34], [0.19, 2.7, 38.07], [-0.35, 8.03, 37.89], [3.41, 9.87, 37.6], [2.08, 10.95, 36.76], [-0.87, 5.35, 36.75], [-8.18, 9.38, 36.62], [-6.41, 12.72, 36.55], [-0.85, 3.49, 36.55], [-9.97, 5.82, 36.48], [-2.36, 2.39, 36.35], [0.11, 7.0, 36.33], [1.76, 6.57, 35.49], [0.96, 10.71, 35.22], [0.43, 3.14, 35.0], [-0.98, 7.56, 34.72], [2.86, 6.05, 33.88], [-0.08, 0.45, 33.86], [-2.22, 1.89, 33.74], [-0.45, 5.24, 33.67], [-5.24, 14.11, 33.66], [1.16, 8.68, 33.59], [3.6, 7.84, 33.47], [0.9, 2.11, 33.44], [-2.62, 4.26, 32.61], [1.75, 5.82, 32.33], [1.21, 11.17, 32.12], [-0.19, 2.67, 31.83], [-1.52, 3.74, 31.0], [0.7, 8.48, 30.98], [-6.61, 12.51, 30.86], [-10.01, 5.52, 30.78], [0.72, 6.63, 30.78], [-8.4, 8.96, 30.71], [-0.79, 5.53, 30.58], [1.68, 10.14, 30.56], [3.33, 9.71, 29.72], [-2.64, 3.51, 29.45], [2.01, 6.24, 29.33], [0.61, 10.75, 28.96], [4.39, 9.16, 28.12], [1.34, 3.63, 28.08], [-0.68, 5.13, 27.86], [1.15, 8.31, 28.0], [-8.86, 6.95, 27.9], [-2.39, 1.47, 27.87], [0.05, 0.56, 27.71], [2.54, 5.23, 27.78], [-1.02, 7.65, 26.71], [3.26, 9.04, 26.53], [-2.51, 3.81, 26.26], [1.62, 6.18, 26.34], [0.22, 6.9, 25.18], [2.32, 11.58, 25.23], [-10.16, 5.18, 25.23], [1.67, 3.71, 25.02], [1.96, 9.8, 25.19], [-6.78, 12.08, 24.88], [0.73, 8.66, 24.47], [-1.61, 2.84, 24.9], [-0.13, 2.12, 24.09], [-0.55, 5.36, 24.45], [-7.6, 7.45, 43.37], [-3.02, 9.32, 43.09], [-4.34, 10.15, 42.22], [-7.72, 4.74, 42.34], [-4.51, 3.77, 42.68], [-2.84, 6.98, 42.31], [-2.56, 13.34, 41.98], [-1.03, 10.43, 42.21], [-3.82, 12.04, 42.01], [-6.68, 6.44, 42.13], [-5.07, 5.96, 41.24], [-5.76, 10.21, 41.03], [-1.0, 12.88, 40.86], [-7.73, 6.98, 40.35], [-3.91, 5.48, 39.66], [-1.58, 10.24, 39.67], [-3.77, 11.64, 39.37], [-7.17, 4.73, 39.43], [-1.64, 8.38, 39.46], [-5.6, 8.1, 39.37], [-3.13, 7.29, 39.25], [-0.64, 11.92, 39.24], [-4.21, 14.05, 38.34], [-4.98, 5.28, 38.07], [-5.53, 10.62, 37.89], [-1.76, 12.46, 37.6], [-3.09, 13.53, 36.76], [-6.04, 7.93, 36.75], [-3.01, 6.79, 36.62], [-1.24, 10.14, 36.55], [-6.03, 6.07, 36.55], [-4.8, 3.23, 36.48], [-7.53, 4.98, 36.35], [-5.06, 9.59, 36.33], [-3.41, 9.16, 35.49], [-4.21, 13.3, 35.22], [-4.74, 5.72, 35.0], [-6.15, 10.15, 34.72], [-2.31, 8.64, 33.88], [-5.25, 3.04, 33.86], [-7.4, 4.48, 33.74], [-5.62, 7.83, 33.67], [-0.07, 11.52, 33.66], [-4.01, 11.27, 33.59], [-1.57, 10.43, 33.47], [-4.28, 4.69, 33.44], [-7.8, 6.84, 32.61], [-3.43, 8.4, 32.33], [-3.96, 13.76, 32.12], [-5.37, 5.25, 31.83], [-6.7, 6.33, 31.0], [-4.47, 11.07, 30.98], [-1.44, 9.93, 30.86], [-4.84, 2.93, 30.78], [-4.46, 9.21, 30.78], [-3.23, 6.37, 30.71], [-5.96, 8.12, 30.58], [-3.49, 12.73, 30.56], [-1.84, 12.29, 29.72], [-7.81, 6.09, 29.45], [-3.17, 8.82, 29.25], [-4.61, 13.3, 28.97], [-0.7, 11.8, 28.08], [-3.47, 6.16, 28.02], [-5.76, 7.52, 27.97], [-3.99, 10.97, 27.94], [-3.66, 4.31, 27.88], [-7.62, 4.07, 27.95], [-5.2, 3.27, 27.72], [-2.65, 7.91, 27.65], [-6.11, 9.88, 27.19], [-1.66, 11.57, 26.42], [-7.7, 6.65, 26.29], [-3.77, 8.44, 26.06], [-5.21, 9.48, 25.36], [-7.86, 3.99, 25.32], [-4.95, 2.79, 25.09], [-2.96, 6.09, 24.97], [-3.0, 12.54, 25.15], [-1.76, 9.54, 24.93], [-4.36, 11.35, 25.23], [-6.73, 5.61, 25.12], [-5.19, 5.19, 24.3], [-6.54, 9.71, 24.09]], "largest_force_eV_per_A": 0.052}, "notes_on_the_results": {"warnings": ["BaZnO₂'s bare levels, and so the dipole, are those of its partly filled plane, and may be far from a real surface's. So may the line-up, where the crystals hardly bond.", "The joined cell has rearranged, moving an atom of O in BaZnO₂ by 1.6 Å, and another search could end elsewhere.", "Alone, the slab of BaZnO₂ has rearranged, moving an atom of O by 1.8 Å, much as in the joined cell. Its bare levels are that slab's, and the work is measured against it."]}, "run_times": ["structure search with the learned potential PET-MAD and D3 (218 atoms): 571 s on 16 vCPUs (AMD EPYC).", "r²SCAN+rVV10 potentials and edges of a bulk crystal in our DFT code, 2 runs (2 to 12 atoms): 3 to 10 s each on 16 vCPUs (AMD EPYC, Intel Xeon).", "HSE06 band edges of a bulk crystal in our DFT code, 2 runs (2 to 12 atoms): 5 to 13 s each on 16 vCPUs (AMD EPYC).", "r²SCAN+rVV10 relaxation of a slab in our DFT code, 3 runs (50 to 218 atoms): 28 to 484 s each on 16 vCPUs (AMD EPYC).", "r²SCAN+rVV10 single point of a slab in our DFT code, 3 runs (50 to 218 atoms): 23 to 263 s each on 16 vCPUs (AMD EPYC)."]}